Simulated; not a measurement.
{"material": "Cmce Ga(111) on Fm-3m GeTe(110)", "family": "metals on semiconductors and insulators", "design": {"substrate": "GeTe Fm-3m", "film": "Ga", "fit": 1}, "method": "One abrupt interface between two stoichiometric slabs in vacuum, at 0 K, with the film strained to the substrate. Indices are on the axes of each space group's standard setting. Each crystal was relaxed beforehand in r²SCAN+rVV10 in VASP. The learned potential PET-MAD ranked its faces and endings, and with D3 chose the arrangement, and but for magnetic metals and some other magnets set the film's thinning and inner displacements and each slab's far face, which DFT holds as they are. r²SCAN+rVV10 in our DFT code (PAW, 480 eV, dipole correction) relaxed up to 6 Å on each side of the interface, and the same atoms of each slab alone, for up to three pairs of endings. The values are those of the pair with the highest work of separation less the cost of its two cuts, which is the potential's less what the bare slabs gain in DFT. Band edges are those of the unstrained bulk crystals in HSE06, plus any spin–orbit shift from r²SCAN in VASP, lined up by the atoms' potentials in each slab's middle, and followed to the interface along any field there.", "check_against_measurements": {"summary": "The barriers were compared with published measurements on 249 pairs, whatever face was measured and with a pair's two barriers related by its measured gap, and were 0.45 eV off for electrons and 0.53 for holes (root mean square), with the largest misses on wide gaps. Their differences between two substrates under one metal beat predicting none, though for electrons only narrowly without the gaps of over 5 eV, but those between two metals on one substrate didn't: they were 0.44 eV off against 0.38, though 70% of those measured at 0.2 eV or more had the right sign. The works were compared with those of 62 pairs, mostly from liquid drops on ceramics or glass and then raised by 28% (the median by which the solid metals' calculated surface energies exceed their liquids' measured surface tensions), and were 0.76 J/m² too high on average, most of all on nitrides, SiC and diamond, and their differences were worse than predicting none (1.04 against 0.54 J/m²). The dipole is unchecked. Where two metals' barriers were calculated to differ by 0.65 eV or more, the measured difference was typically a third of that, so a ranking of metals is the calculation's, and may not hold in real contacts. The 25 electron barriers that were calculated at 0.6 eV or less, with 1.5 eV or more for holes, were 0.5 eV too low on average. About a fifth of the library was added after this comparison: most of its magnets, ordered alloys and semimetals, every crystal of over 24 atoms, and those with Pr, Nd or a noble gas. Eleven electron barriers with those metals, seven of them Cr's, were then 0.77 eV off, or 0.43 without Cr on BN, which was 2.2 eV too low. Three more were stopped unfinished.", "properties": {"electron barrier": {"bar": "missed, with an error in a change of substrate of 0.63 eV, against a bar of 0.40 and 1.31 for predicting no change", "least_change_taken_as_resolved": "0.65 eV"}, "hole barrier": {"bar": "missed, with an error in a change of substrate of 0.80 eV, against a bar of 0.40 and 1.71 for predicting no change", "least_change_taken_as_resolved": "0.8 eV"}}, "failed": {"a barrier's change between two metals on one substrate": "an error of 0.44 eV, against a bar of 0.40 and 0.38 for predicting no change", "work of separation": "an error in a change of 1.04 J/m², against a bar of 0.45 and 0.54 for predicting no change"}}, "known_limit": "Against measurements of liquid metals on crystals with a gap, this method's works of separation did worse than predicting no change. They are those of ideal, clean faces, and can be many times the measured ones, above all on diamond, SiC and nitrides. Our DFT code often warns that a k-mesh, which is shifted off Γ, lacks the crystal's symmetry. For 107 bulk crystals with that warning, the HSE06 gaps were within 0.1 eV of VASP's. Its effect on the slabs is untested.", "warnings": ["Spin–orbit coupling may close or invert GeTe's gap, which these edges don't allow for, so they may be out by a few tenths of an eV.", "Nothing tests how far the two crystals would react in time, or whether this interface could be grown. Other faces, endings or oxygen contents can give very different values."], "caution": "Some of these results are doubtful; see the notes after them.", "substrate": {"formula": "GeTe", "space_group": "Fm-3m", "lattice_lengths_A": [5.945, 5.945, 5.945], "face": "(110)", "cells_in_the_ending": 1, "outer_planes_before_relaxing": "GeTe, GeTe at 2.1 Å", "on_the_relaxed_bare_face": "each element's outermost atom lies at a depth of 0.0 Å for Te and 0.3 Å for Ge", "hse06_gap_eV": 0.28, "r2scan_rvv10_gap_without_spin_orbit_coupling_eV": 0.12, "spin_orbit_coupling_included": true, "bare_ionisation_energy_eV": 4.57, "bare_electron_affinity_eV": 4.29}, "film": {"formula": "Ga", "space_group": "Cmce", "lattice_lengths_A": [4.465, 7.564, 4.483], "face": "(111)", "cells_in_the_ending": 1, "outer_planes_before_relaxing": "Ga, Ga at 0.5 Å, Ga at 0.9 Å, Ga at 1.4 Å", "note": "The lattice lengths are the unstrained crystal's, and the bare levels the strained film's.", "bare_work_function_eV": 4.37}, "fit": "2 cells of Ga(111) on 2 of GeTe(110), with [1-10] along [1-10], in 50.0 Å² and 76 atoms; the film is strained by +0.7% and −4.3% in the plane and +1.6% along its normal", "values": {"electron_barrier_eV": 0.29, "hole_barrier_eV": -0.01, "work_of_separation_J_per_m2": 0.96, "shortest_distance_across_A": 2.66, "interface_dipole_eV": -0.21}, "standard_errors": {"electron_barrier_eV": 0.2, "hole_barrier_eV": 0.2, "interface_dipole_eV": 0.2}, "definitions": {"electron_barrier_eV": "The substrate's conduction edge less the Fermi level.", "hole_barrier_eV": "The Fermi level less the substrate's valence edge.", "work_of_separation_J_per_m2": "The energy to part the interface into two relaxed slabs, with the film still strained.", "shortest_distance_across_A": "The shortest distance between an atom of the substrate and one of the film.", "interface_dipole_eV": "How far joining raises the film's levels against the substrate's, from where a common vacuum level puts them.", "standard_errors": "Rough allowances for tied endings, a field in a slab, charge in r²SCAN's bands or a semimetal's gap on the k-mesh. They aren't statistical, and leave out the method's own error."}, "search": ["the learned potential PET-MAD, with D3's dispersion, relaxed 32 placings, and has a work of separation of 1.03 J/m² for this one", "GeTe ends, before relaxing and in one cell of its face, in GeTe, GeTe at 2.1 Å", "Ga ends, before relaxing and in one cell of its face, in Ga, Ga at 0.5 Å, Ga at 0.9 Å, Ga at 1.4 Å"], "other_endings": [], "bonding": "shortest distance across 2.66 Å (Ga–Ge, the film's atom first); contacts within 1.17 times their covalent radii and 0.7 Å of both atoms' shortest: Ga–Ge 4.0 per nm² at 2.66–2.67 Å, Ga–Te 4.0 per nm² at 2.67–2.68 Å", "structure": {"cell_A": [[4.204, 0.0, 0.0], [0.0, 11.889, 0.0], [0.0, 0.0, 48.0]], "symbols": "Ge Te Ge Te Ge Te Ge Te Ge Te Ge Te Ge Te Ge Te Ge Te Ge Te Ge Te Ge Te Ge Te Ge Te Ge Te Ge Te Ge Te Ge Te Ge Te Ge Te Ge Te Ge Te Ga Ga Ga Ga Ga Ga Ga Ga Ga Ga Ga Ga Ga Ga Ga Ga Ga Ga Ga Ga Ga Ga Ga Ga Ga Ga Ga Ga Ga Ga Ga Ga", "substrate_atoms": 44, "positions_from_the_learned_potential_A": [[0.0, 0.17, 7.63], [0.0, 2.89, 7.34], [2.11, 3.04, 9.23], [2.1, 11.82, 9.47], [0.0, 0.19, 11.75], [4.2, 2.92, 11.67], [2.1, 2.97, 13.71], [2.1, 0.0, 13.71], [0.0, 0.0, 15.81], [0.0, 2.97, 15.81], [2.1, 2.97, 17.91], [2.1, 0.0, 17.91], [0.0, 0.0, 20.01], [0.0, 2.97, 20.01], [2.1, 2.97, 22.11], [2.1, 0.0, 22.11], [4.09, 11.78, 24.34], [0.04, 3.02, 24.16], [2.03, 2.8, 26.27], [2.08, 0.06, 26.35], [3.78, 11.71, 28.86], [0.0, 3.0, 28.21], [0.0, 6.12, 7.63], [0.0, 8.83, 7.34], [2.11, 8.98, 9.23], [2.1, 5.88, 9.47], [0.0, 6.14, 11.75], [4.2, 8.86, 11.67], [2.1, 8.92, 13.71], [2.1, 5.94, 13.71], [0.0, 5.94, 15.81], [0.0, 8.92, 15.81], [2.1, 8.92, 17.91], [2.1, 5.94, 17.91], [0.0, 5.94, 20.01], [0.0, 8.92, 20.01], [2.1, 8.92, 22.11], [2.1, 5.94, 22.11], [0.01, 5.81, 24.16], [4.11, 8.97, 24.22], [2.14, 8.84, 26.32], [2.15, 6.02, 26.43], [0.05, 5.71, 28.34], [4.09, 9.02, 28.32], [2.73, 0.83, 40.66], [1.84, 3.21, 40.36], [3.9, 4.52, 40.13], [0.56, 1.09, 39.34], [0.84, 3.32, 37.87], [1.89, 11.63, 37.53], [3.85, 1.08, 36.86], [2.83, 3.5, 36.43], [0.93, 11.65, 34.94], [4.09, 2.14, 34.44], [1.88, 3.49, 33.91], [2.84, 11.85, 33.42], [3.04, 2.1, 31.95], [1.95, 4.6, 31.41], [1.86, 11.82, 30.65], [0.86, 2.39, 30.68], [0.63, 6.77, 40.66], [3.94, 9.15, 40.36], [1.8, 10.47, 40.13], [2.66, 7.04, 39.34], [2.94, 9.26, 37.87], [3.99, 5.68, 37.53], [1.74, 7.03, 36.86], [0.72, 9.44, 36.43], [3.07, 5.69, 34.96], [1.98, 8.09, 34.42], [3.95, 9.48, 33.96], [0.84, 5.86, 33.51], [0.96, 8.07, 31.98], [4.07, 10.53, 31.52], [3.99, 5.87, 30.97], [3.0, 8.28, 30.67]], "relaxed_positions_A": [[0.0, 0.17, 7.63], [0.0, 2.89, 7.34], [2.11, 3.04, 9.23], [2.1, 11.82, 9.47], [0.0, 0.19, 11.75], [4.2, 2.92, 11.67], [2.1, 2.97, 13.71], [2.1, 0.0, 13.71], [0.0, 0.0, 15.81], [0.0, 2.97, 15.81], [2.1, 2.97, 17.91], [2.1, 0.0, 17.91], [0.0, 0.0, 20.01], [0.0, 2.97, 20.01], [2.1, 2.97, 22.11], [2.1, 0.0, 22.11], [4.06, 11.75, 24.31], [0.02, 2.98, 24.15], [2.0, 2.76, 26.25], [2.06, -0.02, 26.38], [3.8, 11.68, 28.78], [-0.02, 2.96, 28.22], [0.0, 6.12, 7.63], [0.0, 8.83, 7.34], [2.11, 8.98, 9.23], [2.1, 5.88, 9.47], [0.0, 6.14, 11.75], [4.2, 8.86, 11.67], [2.1, 8.92, 13.71], [2.1, 5.94, 13.71], [0.0, 5.94, 15.81], [0.0, 8.92, 15.81], [2.1, 8.92, 17.91], [2.1, 5.94, 17.91], [0.0, 5.94, 20.01], [0.0, 8.92, 20.01], [2.1, 8.92, 22.11], [2.1, 5.94, 22.11], [0.02, 5.79, 24.15], [4.13, 8.92, 24.19], [2.16, 8.79, 26.3], [2.16, 5.95, 26.4], [0.08, 5.68, 28.33], [4.11, 8.95, 28.32], [2.69, 0.87, 40.7], [1.8, 3.24, 40.4], [3.86, 4.56, 40.17], [0.52, 1.13, 39.37], [0.8, 3.35, 37.91], [1.85, 11.66, 37.57], [3.81, 1.12, 36.9], [2.79, 3.54, 36.47], [0.9, 11.68, 34.95], [4.07, 2.14, 34.45], [1.84, 3.51, 33.98], [2.77, 11.84, 33.36], [3.1, 2.18, 31.98], [2.01, 4.59, 31.42], [1.95, 11.85, 30.69], [0.91, 2.41, 30.67], [0.59, 6.81, 40.7], [3.9, 9.19, 40.4], [1.76, 10.5, 40.17], [2.62, 7.07, 39.37], [2.9, 9.3, 37.91], [3.95, 5.72, 37.57], [1.7, 7.06, 36.9], [0.69, 9.48, 36.47], [3.04, 5.74, 34.98], [1.97, 8.08, 34.42], [3.92, 9.49, 34.03], [0.79, 5.85, 33.48], [0.95, 8.08, 31.99], [4.17, 10.56, 31.54], [4.04, 5.87, 30.98], [3.01, 8.32, 30.68]], "largest_force_eV_per_A": 0.019}, "notes_on_the_results": {"warnings": ["The Fermi level has reached r²SCAN's own valence band, whose carriers hold it back, so the barriers are less sure. The edges are read just behind the relaxed atoms.", "A negative barrier's size isn't reliable, since the edges were corrected after the charge had settled, and the k-mesh misses the band's extremum. It means that there is little or no barrier, and that the other is about the gap."]}, "run_times": ["structure search with the learned potential PET-MAD and D3 (76 atoms): 103 s on 16 vCPUs (Intel Xeon).", "r²SCAN+rVV10 potentials and edges of a bulk crystal in our DFT code (2 atoms): 3 s on 16 vCPUs (AMD EPYC).", "HSE06 band edges of a bulk crystal in our DFT code (2 atoms): 5 s on 16 vCPUs (AMD EPYC).", "r²SCAN+rVV10 relaxation of a slab in our DFT code, 3 runs (32 to 76 atoms): 33 to 177 s each on 16 vCPUs (AMD EPYC).", "r²SCAN+rVV10 single point of a slab in our DFT code, 3 runs (32 to 76 atoms): 40 to 344 s each on 16 vCPUs (AMD EPYC, Intel Xeon)."]}